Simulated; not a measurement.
{"series": "On the (111) face of a bixbyite oxide, HfCl₄ converts the oxide: a metal atom leaves with Cl ligands, and the rest of the reagent stays", "what_changes": "the compound", "about": "These values are gathered from the members' own records, and the series may have further members that aren't given here. A pair of members is compared in the methods that have both. The methods disagree on it if two put it in opposite orders, each by more than any stated margin, and it's otherwise too close to tell if one is within that margin. Signs are counted likewise. A percentage is null where the mean size is within the margin. Agreement between methods doesn't show that they're right.", "quantities": [{"quantity": "the energy of the conversion, in eV", "methods_and_checks": ["A model of a step in thermal atomic layer etching. Materials and reagents are varied systematically, so this pair needn't be a known or workable etch. Each value is the energy of its equation's right side less the left, so a large positive one is a very unfavourable step. What isn't in square brackets is a gas. Each gas is the one written molecule, though some would condense or form dimers, as those of Al and Ga do strongly. A conversion counts from the free reagent and the bare surface, so it includes the binding of all that stays. The merely adsorbed reagent may lie far lower, so a negative value doesn't show that the oxide is etched. Plane-wave PAW DFT, with no zero-point terms. Learned potentials proposed the structures, r²SCAN+rVV10 converged them, and any other method is a single point on those. RPBE has no dispersion term, so can put a state that dispersion binds, as it does a large adsorbed molecule, far too high. This sort of step hasn't been checked against measurements on surfaces. With two or more ligands on the atom, one search alone can miss a far lower form. "], "members": [{"member": "In₂O₃", "note": "[surface] + HfCl₄ → [converted surface, 1 Cl] + InCl₃.", "r²SCAN+rVV10": -2.11, "HSE06-D3(BJ)": -2.31, "rev-vdW-DF2": -1.97, "RPBE": -1.69, "ωB97M-V": -2.41}, {"member": "Y₂O₃", "note": "[surface] + HfCl₄ → [converted surface, 1 Cl] + YCl₃.", "r²SCAN+rVV10": -2.01, "HSE06-D3(BJ)": -2.0, "rev-vdW-DF2": -1.72, "RPBE": -1.6, "ωB97M-V": -2.22}], "agreement": {"margin": 0.03, "all methods but RPBE": {"on_each_member's_sign": {"agree": 2, "disagree": 0}, "on_each_pair's_order": {"agree": 1, "disagree": 0}}, "all methods": {"on_each_member's_sign": {"agree": 2, "disagree": 0}, "on_each_pair's_order": {"agree": 1, "disagree": 0}}, "HSE06-D3(BJ) against r²SCAN+rVV10": {"on_each_member's_sign": {"agree": 2, "disagree": 0}, "on_each_pair's_order": {"agree": 1, "disagree": 0}, "mean_difference": -0.095, "mean_absolute_difference_as_percent_of_the_mean_size": 5.1, "mean_absolute_difference_in_changes_between_members_as_percent_of_their_mean_size": 210.0}, "rev-vdW-DF2 against r²SCAN+rVV10": {"on_each_member's_sign": {"agree": 2, "disagree": 0}, "on_each_pair's_order": {"agree": 1, "disagree": 0}, "mean_difference": 0.215, "mean_absolute_difference_as_percent_of_the_mean_size": 10.4, "mean_absolute_difference_in_changes_between_members_as_percent_of_their_mean_size": 150.0}, "ωB97M-V against r²SCAN+rVV10": {"on_each_member's_sign": {"agree": 2, "disagree": 0}, "on_each_pair's_order": {"agree": 1, "disagree": 0}, "mean_difference": -0.255, "mean_absolute_difference_as_percent_of_the_mean_size": 12.4, "mean_absolute_difference_in_changes_between_members_as_percent_of_their_mean_size": 90.0}, "RPBE against r²SCAN+rVV10": {"on_each_member's_sign": {"agree": 2, "disagree": 0}, "on_each_pair's_order": {"agree": 1, "disagree": 0}, "mean_difference": 0.415, "mean_absolute_difference_as_percent_of_the_mean_size": 20.1, "mean_absolute_difference_in_changes_between_members_as_percent_of_their_mean_size": 10.0}}}]}